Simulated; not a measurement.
{"reaction": "W(CH3O)2Cl3 + CH3OH → W(CH3O)3Cl2 + HCl", "what": "Protolysis in the gas: the CH3O of CH3OH takes the place of Cl on W, and that leaves with its H.", "about": "One reaction of two uncharged molecules in the gas. The first is a precursor for atomic layer or chemical vapour deposition, a fragment of one or the product of its earlier exchanges, and the other a co-reactant, etchant, by-product or radical that it may meet. Such reactions run where doses overlap, and are only analogues of those on a surface. The reaction was listed by rule, so the same pair may react faster in another way, and its molecules may never have been made. Each is taken as a monomer, though some, such as BH3 and many of Al's, dimerise. Formulas show which atoms are joined, and no multiple bonds.", "method": {"program": "PySCF 2.15.1, in Gaussian basis sets with density fitting. Elements beyond Kr have scalar-relativistic core potentials, and lighter ones no relativity.", "search": "The learned potential OrbMol-v2 searched each molecule's shapes, conformers and spins. It sought the path from random guesses with the bonds half made, and by drawing the free molecules together, and followed each saddle down on both sides. Isomers of one complex are taken to interconvert freely.", "structures": "The lowest few forms of each molecule and the lowest path's saddles were relaxed in ωB97X-D3(BJ), in def2-TZVP with def2-SVP on C and H. So were that path's intermediates, and the reactants' complex and the deepest one where the potential binds them by over 34 kJ/mol, in one whole spin. That functional also gave the harmonic vibrations (by finite differences), the dipoles, the Mayer bond orders and the Hirshfeld charges, whose free atoms are spherical, spin-restricted Hartree–Fock ones.", "energies": "Single points on those structures in def2-TZVPD, with no counterpoise correction. ωB97M-V is the main method, and each molecule has the spin that is lowest in it. Open shells are unrestricted, and so is a singlet saddle, pair's complex or molecule with a partly filled d shell, where ωB97X-D3(BJ) finds that lower. Those states were tested for stability only in that functional, from which the others start. The d⁰ molecules of Cr, Ru and Os were tested too, unless a doubt says otherwise, but are taken as open shells only where all four functionals prefer that by 8 kJ/mol or more, since exact exchange favours it. Other singlet molecules are restricted and untested. r²SCAN has no exact exchange, and usually puts barriers too low. Spin–orbit coupling is left out, but for the levels of free O, OH and halogen atoms, which are from separate first-order PBE0 runs in our DFT code.", "thermal_terms": "Ideal gases at 1 bar, of rigid rotors with unscaled harmonic vibrations, each in one conformer. The entropy of modes under about 100 cm⁻¹ is damped by Grimme's formula. All the methods share these terms."}, "known_errors": ["Against measurements on small molecules, ωB97M-V missed three of our five marks. Its reaction enthalpies are off by 7 kJ/mol on average (8%) in 27 cases with no transition metal, which passed, and by 20 (24%) in 14 with one, which missed. Its 16 rates of abstraction are off threefold on average, which passed. Its 12 other rates are off twentyfold, and their changes between like cases by 106%, which missed. The worst are its only two of transition metals: Ti(NMe2)4 with NH3 is ten million times too slow, for no known reason, and Fe(CO)4 with H2, which changes spin, 20,000 times too fast. Its 20 activation energies are off by 7 kJ/mol (42%), which missed. In that order CCSD(T), which lacks that Ti case, is off by 6%, 16%, elevenfold, eightfold and 21%. Four more cases have no calculated rate. Nearly all the rates are of silanes and germanes, and none is of Mo, W, Ru, Rh or Ir, nor of an exchange between centres, a silylation, an addition to an oxo or a transfer of O.", "In 47 random cases with a rate, most of them small, a separate search from other random starts gave one over ten times higher in 1 (2%), by 300,000 times, and over ten times lower in 2.", "DFT refines only the potential's lowest saddle for a stage, unless that fails. "], "molecules": {"W(CH3O)2Cl3": {"spin": "doublet", "reacting_bonds": ["W–Cl 2.26 Å, order 1.16"], "charges_e": ["W +0.64"], "dipole_D": 3.95, "symmetry_number": 1}, "CH3OH": {"spin": "singlet", "reacting_bonds": ["H–O 0.96 Å, order 0.98"], "dipole_D": 1.78, "symmetry_number": 1}, "W(CH3O)3Cl2": {"spin": "doublet", "reacting_bonds": ["W–O 1.83 Å, order 1.20"], "charges_e": ["W +0.70"], "dipole_D": 1.12, "symmetry_number": 1}, "HCl": {"spin": "singlet", "reacting_bonds": ["H–Cl 1.28 Å, order 0.99"], "dipole_D": 1.26, "symmetry_number": 1}}, "reaction_enthalpy_at_298_K_kJ_mol": {"ωB97M-V": 5.1, "PW6B95-D3(BJ)": 10.0, "PBE0-D3(BJ)": 12.0, "r²SCAN-D4": 6.4, "range": "6.9 kJ/mol, 82% of their mean size", "signs": "agree"}, "of_which_zero_point_kJ_mol": -10.1, "reaction_entropy_at_298_K_J_mol_K": -20.1, "ωB97M-V_reaction_free_energy_at_1_bar_kJ_mol": {"100 °C": 12.8, "200 °C": 15.0, "300 °C": 17.1, "400 °C": 19.1}, "paths": [{"whole_spin": "doublet", "tries": 256, "path": "The lowest found, which DFT didn't confirm whole, so it has no rate. A lower one may exist.", "stages": [{"no_saddle_in_DFT": "The potential has one between the reactants' complex and the products' complex. DFT converged one from it, but its descents didn't reach those minima.", "electronic_energy_of_the_potentials_saddle_over_the_free_reactants_kJ_mol": {"ωB97M-V": -11.8, "PW6B95-D3(BJ)": -7.8, "PBE0-D3(BJ)": -9.0, "r²SCAN-D4": -19.3, "range": "11.5 kJ/mol, 96% of their mean size", "signs": "agree"}}], "lowest_complexes_found": [{"what": "the reactants' complex", "enthalpy_over_the_free_reactants_at_298_K_kJ_mol": {"ωB97M-V": -94.8, "PW6B95-D3(BJ)": -87.3, "PBE0-D3(BJ)": -88.1, "r²SCAN-D4": -93.6, "range": "7.5 kJ/mol, 8% of their mean size", "signs": "agree"}, "entropy_at_298_K_J_mol_K": -171.2, "parting": ["W–Cl 2.42 Å, order 0.81", "H–O 0.97 Å, order 0.91"], "forming": ["W–O 2.19 Å, order 0.40", "H–Cl 2.42 Å, order 0.06"], "charge_on_the_first_reactants_atoms_e": -0.24, "spin_on_them": 0.98}]}], "doubts": ["An open 5d shell has strong spin–orbit coupling, which is left out, and can move these energies by tens of kJ/mol."], "run_times": ["search over shapes, conformers and spins, with the learned potential OrbMol-v2, 4 runs (2 to 18 atoms): 10 to 74 s each on 4 vCPUs (AMD EPYC).", "ωB97X-D3(BJ) relaxations and vibrations, and single points in four functionals, in PySCF (14 atoms): 1,736 s on 8 vCPUs (AMD EPYC).", "ωB97X-D3(BJ) relaxations and vibrations, and single points in four functionals, in PySCF, 2 runs (2 to 6 atoms): 8 to 31 s each on 4 vCPUs (AMD EPYC).", "ωB97X-D3(BJ) relaxations and vibrations, and single points in four functionals, in PySCF (18 atoms): 3,742 s on 16 vCPUs (AMD EPYC).", "search for a reaction's path, with the learned potential OrbMol-v2, 2 runs (20 atoms): 935 to 1,015 s each on 16 vCPUs (AMD EPYC).", "ωB97X-D3(BJ) saddle search and vibrations, and single points in four functionals, in PySCF (20 atoms): 32,478 s on 16 vCPUs (AMD EPYC).", "ωB97X-D3(BJ) relaxation of a complex, its vibrations, and single points in four functionals, in PySCF (20 atoms): 4,325 s on 16 vCPUs (Intel Xeon)."]}